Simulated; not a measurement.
{"property": "nucleation of a metal on a surface: a small cluster, flat against heaped", "metal": "Zn", "atoms": 2, "substrate": "TiN(111), with a full layer of O in the places of the next N", "series": ["Zn clusters on TiN(111), with a full layer of O in the places of the next N, by the number of atoms", "Clusters of 2 atoms on TiN(111), with a full layer of O in the places of the next N, by the metal", "Clusters of 2 Zn atoms, by the substrate"], "slab": "The slab was cut from the bulk crystal, with 7 atomic layers, of which 4 are Ti. The lowest 3 are held at the bulk's places. A held layer of O covers its back. Its cell has 108 atoms. The full, ordered layer is an idealised ending.", "method": "Plane-wave PAW DFT, with a dipole correction, a 3×3 k-mesh and 0.15 eV of Gaussian smearing, from which the energies are extrapolated to none. r²SCAN+rVV10 (cutoff 570 eV) chose the structures. RPBE (510 eV) and PBEsol (510 eV) relaxed those again wherever they give a value, with no wider search. All are on r²SCAN+rVV10's lattice. In the DFT code each final energy had a search for lower electronic states with collinear spins, which doesn't try every magnetic order. There is no spin–orbit, zero-point or thermal term, and no vibrations were calculated. The free atom is in each method's lowest state, which needn't be the real atom's.", "search": "The learned potentials PET-MAD-S v1.6.0 and PET-OMat-S v1.0.0 (with D3) and a third one relaxed 350 random, grown and altered starts, and any that split or came within 4.3 Å of its periodic image was dropped. r²SCAN+rVV10 at 450 eV on a 2×2 k-mesh shifted off Γ began to relax 12 of their low structures, and went on with 6, of which 2 had the full settings. A potential also chose some of the relaxations' steps, but every structure here ends on DFT's own forces (at most 0.06 eV/Å, or 0.08 in the other relaxed methods).", "definitions": "A cluster is heaped if an atom sits on top of others, or stands over 1.2 Å above one and clearly further from the slab, so an upright one counts. Any other is called flat, and can be tilted, puckered or even three-dimensional. Either may be a saddle. One under which a bond of the slab has parted counts apart, as reacted. Reactions, alloying and defects weren't searched for. But for their difference, the energies are of the lower of flat and heaped, and a positive binding is a gain.", "known_errors": "This method missed our own marks against measurements. In r²SCAN+rVV10, dimers' binding on metals had a median error of 47% (0.09 eV; always guessing the measured median gives 34%), too strong in 6 of 14, with the right sign in 10 of 11 changes over 0.1 eV. Lone atoms' binding, nearly all on metals, had a median error of 26% (0.53 eV; always guessing the measured median gives 15%), too strong in 21 of 26, with the right sign in 48 of 62 changes over 0.1 eV. Whether the flat cluster of six is the lower gave the observed wetting in 50 of 59 pairs, and wrongly said 'wets' in 9 and 'does not wet' in 0, while guessing that metals alone are wetted gets 50. No nitride, silica or passivated face was among these. A search of twice the effort from another seed, on 25 random pairs of this sort, ended over 0.1 eV lower for 8 of 129 structures and as much higher for 1 (by at most 1.2 eV, or 11% of that one's binding against free atoms). It found 6 forms that the first hadn't, and missed 3. With a denser mesh (and a metal one layer thicker) or a wider sheet, the binding per atom of 12 clusters of four against free atoms moved by at most 0.09 eV (2%). Heaped less flat moved by at most 0.11 eV (10% of its mean size), but for one case whose new search missed the lowest heap, by 2.0 eV.", "energies_eV": {"heaped less flat, for the whole cluster (positive if flat is lower)": {"r²SCAN+rVV10": 0.29, "RPBE": -0.11, "PBEsol": 0.23}, "binding per atom, against lone adatoms": {"r²SCAN+rVV10": 0.57, "RPBE": 0.02, "PBEsol": 0.57}, "binding of the last atom, against a lone adatom": {"r²SCAN+rVV10": 1.15, "RPBE": 0.03, "PBEsol": 1.14}, "energy per atom over the bulk metal": {"r²SCAN+rVV10": 0.95, "RPBE": 0.71, "PBEsol": 0.95}, "binding per atom, against free atoms": {"r²SCAN+rVV10": 0.74, "RPBE": 0.03, "PBEsol": 0.63}}, "agreement_on_the_sign": {"heaped less flat, for the whole cluster (positive if flat is lower)": "the methods disagree", "binding per atom, against lone adatoms": "too close to tell, as a value is within 0.04 eV of zero"}, "structures_in_r²SCAN+rVV10": {"surface_cell_ang": [[10.35, 0.0], [-5.17, 8.96]], "flat": {"shape": "a line", "raised_atoms": 0, "distances_between_neighbours_ang": [2.36], "each_atom's_nearest_in_the_slab_ang": ["O 1.99", "O 2.04, O 2.18, O 2.18"], "heights_over_the_clean_slab's_highest_atom_but_H_ang": [1.83, 1.44], "largest_move_of_a_slab_atom_but_H_ang": 0.22, "bader_charge_e": 1.42, "atoms'_Hirshfeld_moments_muB": [0.0, 0.0], "moment_of_the_cell_muB": 0.0, "work_function_eV": 4.43, "binding_within_the_cluster_lifted_off_and_frozen_eV": -0.18, "binding_of_that_frozen_cluster_to_the_slab_eV": 1.65, "distance_to_its_periodic_image_ang": 8.0, "atoms_from_its_middle_ang": ["Zn 1.17 0.00 0.20", "Zn -1.17 0.00 -0.20"], "nearest_slab_atoms_ang": ["O 2.22 0.00 -1.49", "O -2.75 0.00 -1.48", "O -0.34 1.45 -1.59", "O -0.34 -1.46 -1.59", "Ti 0.55 0.00 -2.74", "Ti -2.05 -1.53 -2.65", "Ti -2.05 1.52 -2.65"]}, "heaped": {"shape": "a line", "raised_atoms": 1, "distances_between_neighbours_ang": [2.4], "each_atom's_nearest_in_the_slab_ang": ["O 4.03", "O 2.08, O 2.08, O 2.08"], "heights_over_the_clean_slab's_highest_atom_but_H_ang": [3.78, 1.38], "largest_move_of_a_slab_atom_but_H_ang": 0.13, "bader_charge_e": 1.03, "atoms'_Hirshfeld_moments_muB": [0.4, 0.1], "moment_of_the_cell_muB": 0.5, "work_function_eV": 4.13, "binding_within_the_cluster_lifted_off_and_frozen_eV": -0.13, "binding_of_that_frozen_cluster_to_the_slab_eV": 1.32, "distance_to_its_periodic_image_ang": 10.3, "atoms_from_its_middle_ang": ["Zn 0.00 -0.01 1.20", "Zn 0.00 0.01 -1.20"], "nearest_slab_atoms_ang": ["O 0.82 1.43 -2.49", "O -1.63 0.01 -2.49", "O 0.82 -1.41 -2.49", "Ti 1.77 0.01 -3.61", "Ti -0.88 1.54 -3.61", "Ti -0.88 -1.52 -3.61"]}}, "lone_adatom": {"binding_against_the_free_atom_eV": {"r²SCAN+rVV10": 0.16, "RPBE": 0.01, "PBEsol": 0.06}, "in_r²SCAN+rVV10": {"each_atom's_nearest_in_the_slab_ang": ["O 3.24"], "heights_over_the_clean_slab's_highest_atom_but_H_ang": [2.76], "largest_move_of_a_slab_atom_but_H_ang": 0.01, "bader_charge_e": 0.08, "atoms'_Hirshfeld_moments_muB": [0.0], "moment_of_the_cell_muB": 0.0, "work_function_eV": 5.63}}, "free_atom's_unpaired_electrons": {"r²SCAN+rVV10": 0.0, "RPBE": 0.0, "PBEsol": 0.0}, "bulk_metal_cohesive_energy_eV": {"r²SCAN+rVV10": 1.69, "RPBE": 0.74, "PBEsol": 1.58}, "clean_slab_in_r²SCAN+rVV10": {"work_function_eV": 5.64}, "run_times": ["relaxations with a learned potential, and not DFT, 6 runs (109 to 110 atoms): 1 to 14 s each on one shared H100.", "search for a cluster's structures on the learned potential PET-MAD-S v1.6.0, 2 runs (109 to 110 atoms): 225 s each on 8 vCPUs (AMD EPYC, Intel Xeon).", "search for a cluster's structures on the learned potential PET-OMat-S v1.0.0, 2 runs (109 to 110 atoms): 98 to 231 s each on 8 vCPUs (AMD EPYC, Intel Xeon).", "r²SCAN+rVV10 points of a first look at a cluster, in the DFT code, 8 runs (109 to 110 atoms): 10 to 17 s each on one H100.", "r²SCAN+rVV10 points of a first look at a cluster (first steps chosen on PET-MAD-S v1.6.0, corrected to them), in the DFT code, 4 runs (109 to 110 atoms): 19 to 20 s each on one H100.", "r²SCAN+rVV10 points of a first look at a cluster (first steps chosen on PET-OMat-S v1.0.0, corrected to them), in the DFT code, 8 runs (109 to 110 atoms): 16 to 24 s each on one H100.", "r²SCAN+rVV10 points that relax a cluster (first steps chosen on PET-MAD-S v1.6.0, corrected to them), in the DFT code, 2 runs (110 atoms): 16 to 22 s each on one H100.", "r²SCAN+rVV10 points that relax a cluster (first steps chosen on PET-OMat-S v1.0.0, corrected to them), in the DFT code, 3 runs (110 atoms): 25 to 33 s each on one H100.", "r²SCAN+rVV10 points that relax a cluster, with the search for lower states (first steps chosen on PET-MAD-S v1.6.0, corrected to them), in the DFT code, 2 runs (110 atoms): 67 to 105 s each on one H100.", "RPBE points that relax a cluster, with the search for lower states (first steps chosen on PET-MAD-S v1.6.0, corrected to them), in the DFT code, 2 runs (110 atoms): 36 to 50 s each on one H100.", "PBEsol points that relax a cluster, with the search for lower states (first steps chosen on PET-MAD-S v1.6.0, corrected to them), in the DFT code, 2 runs (110 atoms): 37 to 70 s each on one H100.", "r²SCAN+rVV10 single points of a cluster lifted off its slab, with the search for lower states, in the DFT code, 2 runs (2 atoms): 9 to 10 s each on one H100.", "r²SCAN+rVV10 relaxation of a clean slab (108 atoms): 559 s on 16 vCPUs (AMD EPYC).", "test of whether clusters break a slab's bonds, on the learned potential PET-MAD-S v1.6.0 (112 atoms): 147 s on 4 vCPUs (Intel Xeon).", "test of whether clusters break a slab's bonds, on the learned potential PET-OMat-S v1.0.0 (112 atoms): 102 s on 4 vCPUs (Intel Xeon).", "drawing of a cluster's random starts, 14 runs (109 to 114 atoms): 2 to 3 s each on 4 vCPUs (AMD EPYC, Intel Xeon).", "r²SCAN+rVV10 points that relax a cluster, with the search for lower states, in the DFT code (109 atoms): 39 s on one H100.", "r²SCAN+rVV10 points that relax a cluster, with the search for lower states (first steps chosen on PET-OMat-S v1.0.0, corrected to them), in the DFT code (109 atoms): 49 s on one H100.", "RPBE relaxation of a clean slab, 2 runs (108 atoms): 32 to 301 s each on 16 vCPUs (AMD EPYC).", "RPBE points that relax a cluster, with the search for lower states, in the DFT code (109 atoms): 32 s on one H100.", "PBEsol relaxation of a clean slab, 2 runs (108 atoms): 33 to 298 s each on 16 vCPUs (AMD EPYC).", "PBEsol points that relax a cluster, with the search for lower states, in the DFT code (109 atoms): 22 s on one H100.", "r²SCAN+rVV10 single point of a clean slab, with the search for lower states, in the DFT code (108 atoms): 525 s on 16 vCPUs (AMD EPYC).", "r²SCAN+rVV10 states of a free atom in the DFT code (1 atoms): 24 s on 8 vCPUs (AMD EPYC).", "r²SCAN+rVV10 relaxation of a bulk metal in the DFT code (2 atoms): 16 s on 8 vCPUs (AMD EPYC).", "RPBE single point of a clean slab, with the search for lower states, in the DFT code (108 atoms): 273 s on 16 vCPUs (AMD EPYC).", "RPBE states of a free atom in the DFT code (1 atoms): 15 s on 8 vCPUs (AMD EPYC).", "RPBE relaxation of a bulk metal in the DFT code (2 atoms): 10 s on 8 vCPUs (AMD EPYC).", "PBEsol single point of a clean slab, with the search for lower states, in the DFT code (108 atoms): 321 s on 16 vCPUs (AMD EPYC).", "PBEsol states of a free atom in the DFT code (1 atoms): 13 s on 8 vCPUs (AMD EPYC).", "PBEsol relaxation of a bulk metal in the DFT code (2 atoms): 9 s on 8 vCPUs (AMD EPYC)."]}